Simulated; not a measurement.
{"formula": "BaMgSnS4", "space_group": "Fdd2", "property": "effective masses", "method": {"name": "r²SCAN+rVV10 without spin–orbit coupling or phonons, as the bare bands' conductivity masses, averaged over each edge's carriers at 300 K", "program": "The DFT code and BoltzTraP2 26.3.1", "known_error": "In our tests against HSE06 with spin–orbit coupling, r²SCAN's mean masses were 8% off for the electrons of 12 semiconductors and 13% off for the holes of nine, which were mostly too light."}, "notes": ["A carrier's mass is the harmonic mean over directions.", "The distance to the next band is the least at one k-point, among the states within 0.1 eV of the edge.", "A density-of-states mass gives the effective density of states at 300 K, and can lie under the conductivity mass where a band isn't parabolic.", "Spin–orbit coupling on its heavy atoms can change the masses markedly.", "The remaining notes are on the crystal's structure and ground state.", "The gap in r²SCAN+rVV10 is typically 20 to 30% too narrow, by our tests."], "structure": {"cell": {"a": 21.543, "b": 21.854, "c": 12.987}, "sites": [["Ba", "8a", 0, 0, 0], ["Ba", "8a", 0, 0, 0.4971], ["Ba", "16b", 0.0012, 0.2477, 0.9984], ["Mg", "16b", 0.0739, 0.3747, 0.2841], ["Mg", "16b", 0.1113, 0.376, 0.7514], ["Sn", "16b", 0.0698, 0.125, 0.2091], ["Sn", "16b", 0.1132, 0.1247, 0.7482], ["S", "16b", 0.0296, 0.1237, 0.8676], ["S", "16b", 0.0301, 0.3757, 0.6248], ["S", "16b", 0.0457, 0.1264, 0.3876], ["S", "16b", 0.0448, 0.3744, 0.1049], ["S", "16b", 0.1234, 0.0406, 0.1301], ["S", "16b", 0.1232, 0.0417, 0.6271], ["S", "16b", 0.1236, 0.2088, 0.1283], ["S", "16b", 0.1223, 0.209, 0.6297]], "relaxed_in": "r²SCAN+rVV10", "starting_structure": "a guess, made by putting other elements into another crystal's structure, and relaxing or resizing it with learned potentials"}, "values": {"electron_mass_mₑ": 0.76, "electron_masses_by_direction_mₑ": {"along c": 0.58, "along a": 0.89, "along b": 0.9}, "electron_density_of_states_mass_mₑ": 0.64, "effective_density_of_conduction_states_at_300_K_per_cm3": 1.3e+19, "conduction_bottom_at": "Γ", "distance_to_the_next_conduction_band_eV": 0.04, "hole_mass_mₑ": 1.7, "hole_masses_by_direction_mₑ": {"along b": 0.83, "along c": 3.1, "along a": 4.1}, "hole_density_of_states_mass_mₑ": 3.0, "effective_density_of_valence_states_at_300_K_per_cm3": 1.3e+20, "valence_top_at": "Γ", "distance_to_the_next_valence_band_eV": 0.0}, "ground_state": {"method": "r²SCAN+rVV10", "program": "dft", "energy_above_hull_meV_per_atom": 15, "magnetic_order": "none"}, "run_times": {"this_property": ["r²SCAN+rVV10 single point with band energies, 7 runs (56 atoms, 2×2×2 k-mesh): from 16 s (bands at 12 k-points) to 13 min (bands at 320 k-points) on 16 vCPUs, summing to 37 min.", "BoltzTraP2, band interpolation and Boltzmann transport (56 atoms, 24 bands, 379 irreducible k-points): 9 s on 4 vCPUs (AMD EPYC).", "Together these used 9.9 vCPU-hours."]}}